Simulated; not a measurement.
{"series": "Ordered monolayers: R–SH → RS* + H*; bare rutile TiO₂(110); 2.61 molecules per nm²", "what_changes": "the tail", "about": "These values are gathered from the members' own records, and the series may have further members that aren't given here. A pair of members is compared in the methods that have both. The methods disagree on it if two put it in opposite orders, each by more than any stated margin, and it's otherwise too close to tell if one is within that margin. Signs are counted likewise. A percentage is null where the mean size is within the margin. Agreement between methods doesn't show that they're right.", "quantities": [{"quantity": "the energy of the equation, per molecule, in eV", "methods_and_checks": ["Plane-wave PAW DFT in VASP 6.6.1, at 0 K with no vibrations. rev-vdW-DF2 relaxed the structures, and r²SCAN+rVV10, optB88-vdW and BEEF-vdW are single points on those. These calculations missed our marks against measured monolayers, as their changes of work function are off by 69 to 87%, mostly too negative, and their energies are unchecked. A second, harder search of 55 random layers found a packing over 0.1 eV lower for 3 of them, by up to 0.3 eV (16%). It moved their changes of work function, which depend strongly on the packing, by about 0.14 eV (12%) on average, and by up to 1.6 eV."], "members": [{"member": "R = ethyl", "note": "Protons moved as it relaxed. In each cell the molecules have given none to the face, where by the equation they give 1. The values are of the relaxed structure.", "rev-vdW-DF2": -1.05, "r²SCAN+rVV10": -1.13, "optB88-vdW": -1.19, "BEEF-vdW": -0.7}, {"member": "R = butyl", "rev-vdW-DF2": -1.12, "r²SCAN+rVV10": -1.25, "optB88-vdW": -1.3}, {"member": "R = 1H,1H,2H,2H-perfluorohexyl", "rev-vdW-DF2": -1.27, "r²SCAN+rVV10": -1.45, "optB88-vdW": -1.58}, {"member": "R = pentafluorophenyl", "rev-vdW-DF2": -1.07, "r²SCAN+rVV10": -1.31, "optB88-vdW": -1.31}, {"member": "R = phenyl", "rev-vdW-DF2": -1.12, "r²SCAN+rVV10": -1.25, "optB88-vdW": -1.3}, {"member": "R = benzyl", "rev-vdW-DF2": -1.14, "r²SCAN+rVV10": -1.29, "optB88-vdW": -1.35}, {"member": "R = octyl", "rev-vdW-DF2": -1.43, "r²SCAN+rVV10": -1.57, "optB88-vdW": -1.76}, {"member": "R = 1H,1H,2H,2H-perfluorodecyl", "rev-vdW-DF2": -1.49, "r²SCAN+rVV10": -1.75, "optB88-vdW": -2.02, "BEEF-vdW": -1.27}, {"member": "R = 11-aminoundecyl", "rev-vdW-DF2": -1.8, "r²SCAN+rVV10": -1.95, "optB88-vdW": -2.26, "BEEF-vdW": -1.15}, {"member": "R = 11-hydroxyundecyl", "rev-vdW-DF2": -1.75, "r²SCAN+rVV10": -1.9, "optB88-vdW": -2.2, "BEEF-vdW": -1.13}, {"member": "R = undec-10-enyl", "note": "Protons moved as it relaxed. In each cell the molecules have given none to the face, where by the equation they give 1. The values are of the relaxed structure.", "rev-vdW-DF2": -1.75, "r²SCAN+rVV10": -1.85, "optB88-vdW": -2.19, "BEEF-vdW": -1.25}, {"member": "R = undecyl", "rev-vdW-DF2": -1.69, "r²SCAN+rVV10": -1.82, "optB88-vdW": -2.11, "BEEF-vdW": -1.09}, {"member": "R = 12,12,12-trifluorododecyl", "rev-vdW-DF2": -1.85, "r²SCAN+rVV10": -2.0, "optB88-vdW": -2.34, "BEEF-vdW": -1.26}, {"member": "R = biphenyl-4-yl", "rev-vdW-DF2": -1.44, "r²SCAN+rVV10": -1.62, "optB88-vdW": -1.76}, {"member": "R = dodecyl", "rev-vdW-DF2": -1.78, "r²SCAN+rVV10": -1.92, "optB88-vdW": -2.25, "BEEF-vdW": -1.18}, {"member": "R = octadecyl", "rev-vdW-DF2": -2.32, "r²SCAN+rVV10": -2.47, "optB88-vdW": -3.0, "BEEF-vdW": -1.57}]}, {"quantity": "the change of work function, in eV", "methods_and_checks": ["Plane-wave PAW DFT in VASP 6.6.1, at 0 K with no vibrations. rev-vdW-DF2 relaxed the structures, and r²SCAN+rVV10, optB88-vdW and BEEF-vdW are single points on those. These calculations missed our marks against measured monolayers, as their changes of work function are off by 69 to 87%, mostly too negative, and their energies are unchecked. A second, harder search of 55 random layers found a packing over 0.1 eV lower for 3 of them, by up to 0.3 eV (16%). It moved their changes of work function, which depend strongly on the packing, by about 0.14 eV (12%) on average, and by up to 1.6 eV."], "members": [{"member": "R = ethyl", "note": "Protons moved as it relaxed. In each cell the molecules have given none to the face, where by the equation they give 1. The values are of the relaxed structure.", "rev-vdW-DF2": -1.45, "r²SCAN+rVV10": -1.48, "optB88-vdW": -1.45, "BEEF-vdW": -1.41}, {"member": "R = butyl", "rev-vdW-DF2": -0.72, "r²SCAN+rVV10": -0.67, "optB88-vdW": -0.73, "BEEF-vdW": -0.64}, {"member": "R = 1H,1H,2H,2H-perfluorohexyl", "rev-vdW-DF2": 0.15, "r²SCAN+rVV10": 0.22, "optB88-vdW": 0.16, "BEEF-vdW": 0.24}, {"member": "R = pentafluorophenyl", "rev-vdW-DF2": 0.41, "r²SCAN+rVV10": 0.45, "optB88-vdW": 0.42, "BEEF-vdW": 0.5}, {"member": "R = phenyl", "rev-vdW-DF2": -0.55, "r²SCAN+rVV10": -0.48, "optB88-vdW": -0.56, "BEEF-vdW": -0.48}, {"member": "R = benzyl", "rev-vdW-DF2": -0.58, "r²SCAN+rVV10": -0.52, "optB88-vdW": -0.58, "BEEF-vdW": -0.51}, {"member": "R = octyl", "rev-vdW-DF2": -0.74, "r²SCAN+rVV10": -0.69, "optB88-vdW": -0.74, "BEEF-vdW": -0.67}, {"member": "R = 1H,1H,2H,2H-perfluorodecyl", "rev-vdW-DF2": 0.23, "r²SCAN+rVV10": 0.3, "optB88-vdW": 0.23, "BEEF-vdW": 0.3}, {"member": "R = 11-aminoundecyl", "rev-vdW-DF2": -1.43, "r²SCAN+rVV10": -1.4, "optB88-vdW": -1.43, "BEEF-vdW": -1.34}, {"member": "R = 11-hydroxyundecyl", "rev-vdW-DF2": -1.36, "r²SCAN+rVV10": -1.31, "optB88-vdW": -1.36, "BEEF-vdW": -1.28}, {"member": "R = undec-10-enyl", "note": "Protons moved as it relaxed. In each cell the molecules have given none to the face, where by the equation they give 1. The values are of the relaxed structure.", "rev-vdW-DF2": -1.21, "r²SCAN+rVV10": -1.23, "optB88-vdW": -1.21, "BEEF-vdW": -1.18}, {"member": "R = undecyl", "rev-vdW-DF2": -0.68, "r²SCAN+rVV10": -0.63, "optB88-vdW": -0.68, "BEEF-vdW": -0.61}, {"member": "R = 12,12,12-trifluorododecyl", "rev-vdW-DF2": -0.34, "r²SCAN+rVV10": -0.28, "optB88-vdW": -0.34, "BEEF-vdW": -0.27}, {"member": "R = biphenyl-4-yl", "rev-vdW-DF2": -0.57, "r²SCAN+rVV10": -0.51, "optB88-vdW": -0.58, "BEEF-vdW": -0.5}, {"member": "R = dodecyl", "rev-vdW-DF2": -0.75, "r²SCAN+rVV10": -0.7, "optB88-vdW": -0.75, "BEEF-vdW": -0.68}, {"member": "R = octadecyl", "rev-vdW-DF2": -0.73, "r²SCAN+rVV10": -0.68, "optB88-vdW": -0.73}]}]}